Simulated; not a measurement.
{"series": "Thermal ALD from TiI4 and SiH4 and then H2", "what_changes": "the film or its face", "about": "These values are gathered from the members' own records, and the series may have further members that aren't given here. A pair of members is compared in the methods that have both. The methods disagree on it if two put it in opposite orders, each by more than any stated margin, and it's otherwise too close to tell if one is within that margin. Signs are counted likewise. A percentage is null where the mean size is within the margin. Agreement between methods doesn't show that they're right.", "quantities": [{"quantity": "the lowest temperature at which the film grows, limited or not, in K", "methods_and_checks": ["Our own mean-field simulations of thermal ALD on one face of the film, every 25 °C from 50 to 650 °C, with rate constants from plane-wave DFT: rev-vdW-DF2's structures and vibrations, and each functional's single points. Doses are 10 Pa of the precursor for 2 s and 100 Pa of each co-reactant for 10 s. optB88-vdW is close kin to rev-vdW-DF2, and RPBE has no dispersion, which can give a molecule a false barrier to landing. The model has only the film's own surface and buries free carbon only where a quantity says so, so it can miss the decomposition that ends a real window. It assumes that by-products never return, so that an uphill cycle can run, that a dose of Si or B limits itself, and that just one layer of a compound film can react in a cycle, and mixes freely. It also assumes that H and a co-reactant's own species don't crowd the precursor's, though in DFT's layers they do. Many windows rest on that, so a note gives rev-vdW-DF2's value with shared crowding where it differs. Each cycle has its own list of steps, whose choice can change a carbon-bearing precursor's growth hundreds of times, and decide whether there is any. A full layer can jam, since a step's products need their whole size in it, which can give a false lack of growth. Growth counts as the film's where it's near its composition, the precursor doesn't go on depositing with its residues, and no one foreign solid stays favoured, with over one atom a nm² of its foreign elements on the face, through all the doses (in unlimited growth, the precursor's) of the last cycle, or of most of the last ones where they swing. One usually is after some dose, so a real film may be impure. Growth doesn't count as self-limited where a longer dose of the precursor, or of a co-reactant with Al or Zn, was found to raise the deposit steeply, to several layers. All four functionals put every checked deposition from a halide, a carbonyl or RuO4 too far uphill, by about half of its enthalpy's mean size, so a lack of growth, or etching, may be false even where they agree. This model missed our pass mark against published processes (70% of each outcome right, and temperatures within 50 K, better than guessing their median and 75% in order). So did an earlier version, whose cases guided its changes. It ran at its own doses, on flat faces, and is fitted to no case, but wasn't built blind to any. Growth counted, self-limited or not, at any temperature that the paper tried, unless one foreign solid stayed favoured. The figures are rev-vdW-DF2's. Its new cases are too few for a pass. Of 6 processes that grew the metal, it grew it in 3, but all of those are just old cases with one more dose. In 6 that grew an oxide or a nitride, it grew no metal, but nothing else either. For 7 precursors, its temperatures of decomposition were a mean 219 K from the published ones (42% of the absolute temperature; +162 K with its sign), or 120 K (23%; +40 K) if their carbon can become graphite, against 85 K for guessing their median. Many of the published ones are only upper bounds, and one is disputed. On the old cases, which are no test of the changes, it grew the metal in 19 of the 24 that did (RPBE in 4, and rev-vdW-DF2 in 2 if every adsorbate crowds every other), and wrongly in 3 of the 11 that didn't. It was off by 78 K (16%; +58 K) in 18 lowest reported temperatures of growth, against 47 K for guessing, and by 267 K (50%; +255 K) in 8 of decomposition, or 126 K (24%; +37 K) with graphite, against 86 K. Temperatures outside 50 to 650 °C count as those ends, and without graphite 9 of the 15 precursors didn't decompose below 650 °C. Most of the processes that grew the metal burn the ligands of Ru, Rh or Ir, and none confirms the model's growth from a chloride, or of a silicide or an aluminide. The model also missed our pass mark on published processes for Co, Cu, Ni, Pt, W and four nitrides, with no silicide or aluminide among them. They were listed beforehand, but the model was then changed after runs on closely related cycles, and a few weren't calculated. In rev-vdW-DF2 it grew the metal in 13 of 15 that did (7 if every adsorbate crowds every other, and 4 in RPBE), though two of those were only a Cu precursor's own decomposition. The count stayed at 13 until more of nitrogen's steps were added, which made it 14, but that came after these results had been seen, so the gain is no test. It grew the metal in just 2 of 12 more that had been set aside as poorer tests. It grew a conducting nitride in 2 of 10 that did, and only from 450 °C. Of 28 that gave an oxide, another nitride or nothing, it wrongly grew the conductor in 11 (4 with that crowding), and nothing in 14. With O₂ or O₃ as the only co-reactant, all 12 processes of Co, Cu, Ni and W really gave oxides, but it gave the metal in 7. It was off by a mean 122 K (23% of the absolute temperature; +89 K with its sign) in 11 lowest reported temperatures of growth, most of all on the nitrides, against 79 K for guessing their median. In 11 temperatures of decomposition, many only bounds and none on Cu or Ni, it was off by 264 K (51%; +264 K), or 135 K (26%; +84 K) with graphite, against 66 K. Those figures count as 650 °C the 2 that didn't grow below that, and the 7 that didn't decompose (1 with graphite)."], "members": [{"member": "C49-TiSi₂(021)", "note": "With shared crowding, 573 K. ", "rev-vdW-DF2": 498.0, "r²SCAN+rVV10": 573.0, "optB88-vdW": 498.0, "RPBE": 848.0}, {"member": "C54-TiSi₂(111)", "note": "None up to 923 K in RPBE. With shared crowding, none. Near or below the simulated amounts of Si*, DFT's layers rebuild the face or react, so their saturation is unsure, and a real face may go on reacting.", "rev-vdW-DF2": 548.0, "r²SCAN+rVV10": 573.0, "optB88-vdW": 523.0}, {"member": "C54-TiSi₂(131)", "note": "With shared crowding, none. Up to 400 °C the film is etched as TiI3 (which is assumed to be as volatile as TiBr3) in only some functionals (375 to 400 °C in RPBE), so that may be their error. Near or below the simulated amounts of Si*, DFT's layers rebuild the face or react, so their saturation is unsure, and a real face may go on reacting.", "rev-vdW-DF2": 573.0, "r²SCAN+rVV10": 623.0, "optB88-vdW": 573.0, "RPBE": 523.0}, {"member": "TiSi(210)", "note": "None up to 923 K in rev-vdW-DF2, r²SCAN+rVV10, optB88-vdW and RPBE. "}, {"member": "Ti₅Si₃(0001)", "note": "None up to 923 K in rev-vdW-DF2. That rate is an upper bound, and the pressure can be several powers of ten off, so any etching, onset or end of growth there is unsure. Up to 400 °C the film is etched as TiI3 (which is assumed to be as volatile as TiBr3) in only some functionals (400 °C in RPBE), so that may be their error.", "r²SCAN+rVV10": 523.0, "optB88-vdW": 473.0, "RPBE": 448.0}], "agreement": {"all methods but RPBE": {"on_each_member's_sign": {"agree": 4, "disagree": 0}, "on_each_pair's_order": {"agree": 3, "disagree": 0, "too_close_to_tell": 3}}, "all methods": {"on_each_member's_sign": {"agree": 4, "disagree": 0}, "on_each_pair's_order": {"agree": 2, "disagree": 1, "too_close_to_tell": 3}}, "optB88-vdW against r²SCAN+rVV10": {"on_each_member's_sign": {"agree": 4, "disagree": 0}, "on_each_pair's_order": {"agree": 4, "disagree": 0, "too_close_to_tell": 2}, "mean_difference": -56.2, "mean_absolute_difference_as_percent_of_the_mean_size": 9.8}, "rev-vdW-DF2 against r²SCAN+rVV10": {"on_each_member's_sign": {"agree": 3, "disagree": 0}, "on_each_pair's_order": {"agree": 1, "disagree": 0, "too_close_to_tell": 2}, "mean_absolute_difference_as_percent_of_the_mean_size": 8.5, "mean_absolute_difference_in_changes_between_members_as_percent_of_their_mean_size": 100.0}, "RPBE against r²SCAN+rVV10": {"on_each_member's_sign": {"agree": 3, "disagree": 0}, "on_each_pair's_order": {"agree": 2, "disagree": 1}, "mean_difference": 33.3, "mean_absolute_difference_as_percent_of_the_mean_size": 26.2, "mean_absolute_difference_in_changes_between_members_as_percent_of_their_mean_size": 375.0}}}, {"quantity": "the width of the film's window of self-limited growth up to 400 °C, in K (25 for each temperature in it)", "methods_and_checks": ["Our own mean-field simulations of thermal ALD on one face of the film, every 25 °C from 50 to 650 °C, with rate constants from plane-wave DFT: rev-vdW-DF2's structures and vibrations, and each functional's single points. Doses are 10 Pa of the precursor for 2 s and 100 Pa of each co-reactant for 10 s. optB88-vdW is close kin to rev-vdW-DF2, and RPBE has no dispersion, which can give a molecule a false barrier to landing. The model has only the film's own surface and buries free carbon only where a quantity says so, so it can miss the decomposition that ends a real window. It assumes that by-products never return, so that an uphill cycle can run, that a dose of Si or B limits itself, and that just one layer of a compound film can react in a cycle, and mixes freely. It also assumes that H and a co-reactant's own species don't crowd the precursor's, though in DFT's layers they do. Many windows rest on that, so a note gives rev-vdW-DF2's value with shared crowding where it differs. Each cycle has its own list of steps, whose choice can change a carbon-bearing precursor's growth hundreds of times, and decide whether there is any. A full layer can jam, since a step's products need their whole size in it, which can give a false lack of growth. Growth counts as the film's where it's near its composition, the precursor doesn't go on depositing with its residues, and no one foreign solid stays favoured, with over one atom a nm² of its foreign elements on the face, through all the doses (in unlimited growth, the precursor's) of the last cycle, or of most of the last ones where they swing. One usually is after some dose, so a real film may be impure. Growth doesn't count as self-limited where a longer dose of the precursor, or of a co-reactant with Al or Zn, was found to raise the deposit steeply, to several layers. All four functionals put every checked deposition from a halide, a carbonyl or RuO4 too far uphill, by about half of its enthalpy's mean size, so a lack of growth, or etching, may be false even where they agree. This model missed our pass mark against published processes (70% of each outcome right, and temperatures within 50 K, better than guessing their median and 75% in order). So did an earlier version, whose cases guided its changes. It ran at its own doses, on flat faces, and is fitted to no case, but wasn't built blind to any. Growth counted, self-limited or not, at any temperature that the paper tried, unless one foreign solid stayed favoured. The figures are rev-vdW-DF2's. Its new cases are too few for a pass. Of 6 processes that grew the metal, it grew it in 3, but all of those are just old cases with one more dose. In 6 that grew an oxide or a nitride, it grew no metal, but nothing else either. For 7 precursors, its temperatures of decomposition were a mean 219 K from the published ones (42% of the absolute temperature; +162 K with its sign), or 120 K (23%; +40 K) if their carbon can become graphite, against 85 K for guessing their median. Many of the published ones are only upper bounds, and one is disputed. On the old cases, which are no test of the changes, it grew the metal in 19 of the 24 that did (RPBE in 4, and rev-vdW-DF2 in 2 if every adsorbate crowds every other), and wrongly in 3 of the 11 that didn't. It was off by 78 K (16%; +58 K) in 18 lowest reported temperatures of growth, against 47 K for guessing, and by 267 K (50%; +255 K) in 8 of decomposition, or 126 K (24%; +37 K) with graphite, against 86 K. Temperatures outside 50 to 650 °C count as those ends, and without graphite 9 of the 15 precursors didn't decompose below 650 °C. Most of the processes that grew the metal burn the ligands of Ru, Rh or Ir, and none confirms the model's growth from a chloride, or of a silicide or an aluminide. The model also missed our pass mark on published processes for Co, Cu, Ni, Pt, W and four nitrides, with no silicide or aluminide among them. They were listed beforehand, but the model was then changed after runs on closely related cycles, and a few weren't calculated. In rev-vdW-DF2 it grew the metal in 13 of 15 that did (7 if every adsorbate crowds every other, and 4 in RPBE), though two of those were only a Cu precursor's own decomposition. The count stayed at 13 until more of nitrogen's steps were added, which made it 14, but that came after these results had been seen, so the gain is no test. It grew the metal in just 2 of 12 more that had been set aside as poorer tests. It grew a conducting nitride in 2 of 10 that did, and only from 450 °C. Of 28 that gave an oxide, another nitride or nothing, it wrongly grew the conductor in 11 (4 with that crowding), and nothing in 14. With O₂ or O₃ as the only co-reactant, all 12 processes of Co, Cu, Ni and W really gave oxides, but it gave the metal in 7. It was off by a mean 122 K (23% of the absolute temperature; +89 K with its sign) in 11 lowest reported temperatures of growth, most of all on the nitrides, against 79 K for guessing their median. In 11 temperatures of decomposition, many only bounds and none on Cu or Ni, it was off by 264 K (51%; +264 K), or 135 K (26%; +84 K) with graphite, against 66 K. Those figures count as 650 °C the 2 that didn't grow below that, and the 7 that didn't decompose (1 with graphite)."], "members": [{"member": "C49-TiSi₂(021)", "RPBE": 0.0}, {"member": "C54-TiSi₂(111)", "note": "With shared crowding, 0 K. Near or below the simulated amounts of Si*, DFT's layers rebuild the face or react, so their saturation is unsure, and a real face may go on reacting.", "rev-vdW-DF2": 150.0, "RPBE": 0.0}, {"member": "C54-TiSi₂(131)", "note": "With shared crowding, 0 K. Up to 400 °C the film is etched as TiI3 (which is assumed to be as volatile as TiBr3) in only some functionals (375 to 400 °C in RPBE), so that may be their error. Near or below the simulated amounts of Si*, DFT's layers rebuild the face or react, so their saturation is unsure, and a real face may go on reacting."}, {"member": "TiSi(210)", "rev-vdW-DF2": 0.0, "r²SCAN+rVV10": 0.0, "optB88-vdW": 0.0, "RPBE": 0.0}, {"member": "Ti₅Si₃(0001)", "note": "That rate is an upper bound, and the pressure can be several powers of ten off, so any etching, onset or end of growth there is unsure. Up to 400 °C the film is etched as TiI3 (which is assumed to be as volatile as TiBr3) in only some functionals (400 °C in RPBE), so that may be their error.", "rev-vdW-DF2": 0.0}]}]}